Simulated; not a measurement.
{"property": "cleavage with guests", "host": "Ru", "host_structure": "hcp", "plane": "(0 0 0 1)", "guest": "Cu on Ru sites", "coverage": "5.26 per nm², which is 1 in 3 of the plane's own cells", "series": ["The cleavage of hcp Ru on (0 0 0 1), with guests on Ru sites, 1 in 3 cells", "The cleavage of hcp Ru on (0 0 0 1), with Cu on Ru sites"], "definition": "The guests lie in an ordered sheet at the cut. The work of separation is the energy to part the crystal at a cut, per unit area, and so is the sum of the two new faces' energies. The rigid one moves the two sides apart with no atom relaxed, and the traction is its slope with the opening. The relaxed work's change for each guest is the guest's energy on the new face less that in the crystal, which is the segregation energy in Rice and Wang's theory of embrittlement. A negative one weakens the crystal. The number of guests is fixed, as in a fast fracture, and every cell is neutral. The relaxed work takes them from their lowest form in the crystal to their lowest on a face, and the rigid one parts the crystal as it has relaxed around them. The rigid values are those of one cut. The cut one layer further along, or one that leaves the guests on the other half, can be weaker. Other defects of the same atoms in the crystal, such as an interstitial guest beside a vacancy, weren't searched, and may be lower. The z axis is the plane's normal, so a slab's upper face is (0 0 0 1).", "method": "r²SCAN in VASP 6.6.1 (a patched build), on 24 sites that are 17.0 Å thick, in a cell of 4.68 × 4.68 Å at 60°, with about 12.5 Å of vacuum once they're apart. The learned potential PET-MAD ranked the plane's cuts, of which r²SCAN's lowest was taken, and searched the clean faces for a reconstruction in this cell. It then relaxed the guest from the faces' outermost Ru sites, and from each sort of Ru site in the crystal, in 22 relaxations. r²SCAN relaxed the lowest forms, and every value and structure here is DFT's. In the crystal the plane's lattice and the cell's lean were held, and its height relaxed on the coarser mesh, so the traction at no opening isn't quite zero. The guest was given no moment of its own in its relaxations. In the guest's relaxations, the host's own atoms were given moments only on a face whose clean form has some. Proposed forms in which a layer peels off, or a whole dense plane of a clean face slides onto other sites, were left out, since in a metastable crystal they begin another phase. The slab's middle, with 6 of its atoms, was held as in the crystal. The rest was relaxed on 36 k-points, and the energy is on 100 k-points, with Methfessel–Paxton smearing of 0.16 eV and, where its faces differ, a dipole correction. A relaxation had that only if the slab has a gap and its two vacuum levels differ by over 1 eV. The closed cell has the same points in the plane, and its cut was opened by lengthening its third vector, with fewer points along that as it opens, which can move the curve's tail by up to 3% of the work. All values are from plane waves to 600 eV and the PAW datasets Ru_sv_GW and Cu_GW. Stresses were corrected for the basis's Pulay stress. Moments, parallel on each face, were tried on any d elements among the atoms that lose bonds. A magnetic state is given if it's over 4 meV lower, so where moments are just setting in, a traction can be too high by a few per cent of the peak. PBEsol, RPBE and r²SCAN+rVV10 repeated the key energies, and the traction at r²SCAN's peak, as single points on its structures, strained to their own lattices, but for r²SCAN+rVV10, which is on r²SCAN's. The other functionals had the starting moments of r²SCAN's magnetic states, and tried no others. Bader's charges are from critic2. Neighbours are listed out to 3.22 Å, or to 1.22 times the nearest one's distance if that is more, and gaps are those on the k-mesh. There is no spin–orbit coupling, zero-point motion or temperature.", "known_errors": "On the cases calculated so far, the main method missed its check against published measurements, most of them taken from abstracts or at second hand: against solutes' measured enthalpies of segregation to elements' surfaces, the sign was right in 63 of 69. The size was off by 85% (0.33 eV) at the median of 30, and typically 1.7 times the measured one, and the order was right in 87% of the pairs whose measurements differ by over 30%. In a few tests, a finer k-mesh, a thicker slab or single points in a second code, our DFT code, moved a guest's change in the relaxed work by about 0.01 eV, or under 1% of its cell's work. A harder search of 9 random cases moved none by over 0.01 eV. Those forms are included, but a face, or a guest on a site, may have a lower one too. The changes in the rigid work and the traction depend far more on the guest's form, and on how it lies to the cut: with N in AlN, two equally low forms give the first as 0.0 and −1.0 eV. ", "change_in_the_relaxed_work_eV_per_guest": {"r2SCAN": -0.86, "PBEsol": -0.91, "RPBE": -0.87, "r2SCAN+rVV10": -0.91}, "agreement_on_that_change": "The methods agree on the sign. They span 0.05 eV, or 6% of their mean size.", "change_in_the_relaxed_work_percent": {"r2SCAN": -12.7, "PBEsol": -12.6, "RPBE": -14.8, "r2SCAN+rVV10": -11.8}, "change_in_the_rigid_work_eV_per_guest": {"r2SCAN": -0.93, "PBEsol": -0.96, "RPBE": -0.92, "r2SCAN+rVV10": -0.98}, "change_in_the_peak_traction_percent": {"r2SCAN": -10.0, "PBEsol": -9.7, "RPBE": -11.6, "r2SCAN+rVV10": -9.9}, "agreement_on_the_traction's_change": "The methods agree on the sign. They span 1.9 percentage points, or 18% of their mean size.", "relaxed_work_of_separation_J_per_m2": {"with_guests": {"r2SCAN": 5.01, "PBEsol": 5.35, "RPBE": 4.15, "r2SCAN+rVV10": 5.76}, "clean": {"r2SCAN": 5.73, "PBEsol": 6.12, "RPBE": 4.86, "r2SCAN+rVV10": 6.53}}, "peak_traction_GPa": {"with_guests": {"r2SCAN": 35.7, "PBEsol": 38.0, "RPBE": 30.8, "r2SCAN+rVV10": 37.9}, "clean": {"r2SCAN": 39.6, "PBEsol": 42.1, "RPBE": 34.9, "r2SCAN+rVV10": 42.0}}, "cut": {"bonds_broken_in_the_cell": "9 Ru–Ru of 2.64 Å", "outermost_atoms": "3 Ru on both faces", "gap_between_its_atomic_planes_ang": 2.13}, "perfect_crystal_r2SCAN": {"space_group": "P6_3/mmc (194)", "conventional_cell_to_which_the_indices_refer": {"a_ang": 2.704, "c_ang": 4.26, "gamma": 120.0}, "atoms": [{"element": "Ru", "neighbours_ang": "6 Ru at 2.641, 6 Ru at 2.704", "bader_charge_e": 0.0}]}, "guest_in_the_crystal_r2SCAN": {"distance_from_the_cut's_middle_ang": 1.08, "neighbours_ang": "6 Ru at 2.657, 6 Ru at 2.704", "bader_charge_e": 0.05, "expansion_along_the_normal_ang": 0.01, "starts_on_the_coarser_mesh": [{"start": "one of the search's", "ended": "as the one given"}], "structure": {"cell_ang": [[4.056, -2.342, 0.0], [4.056, 2.342, 0.0], [0.0, 0.0, 17.055]], "atoms_ang": ["Ru -1.352 -0.775 1.088", "Ru -1.352 0.781 3.185", "Ru -1.352 -0.781 5.319", "Ru -1.352 0.781 7.461", "Ru -1.352 -0.781 9.604", "Ru -1.352 0.781 11.738", "Ru -1.352 -0.775 13.835", "Ru 1.357 -0.783 1.088", "Ru 1.352 0.781 3.198", "Ru 1.351 -0.780 5.319", "Ru 1.352 0.781 7.461", "Ru 1.351 -0.780 9.604", "Ru 1.352 0.781 11.725", "Ru 1.357 -0.783 13.835", "Ru 1.352 0.781 15.989", "Ru 4.051 -0.783 1.088", "Ru 4.056 0.781 3.198", "Ru 4.057 -0.780 5.319", "Ru 4.056 0.781 7.461", "Ru 4.057 -0.780 9.604", "Ru 4.056 0.781 11.725", "Ru 4.051 -0.783 13.835", "Ru 4.056 0.781 15.989", "Cu -1.352 0.781 15.989"]}}, "guest_on_a_face_r2SCAN": {"face": "upper", "height_over_the_host's_outermost_atom_ang": 0.11, "neighbours_ang": "3 Ru at 2.666, 6 Ru at 2.706", "bader_charge_e": -0.01, "work_function_eV": {"upper_face": 4.88, "lower_face": 5.0}, "starts_on_the_coarser_mesh": [{"start": "one of the search's", "ended": "as the one given"}], "structure": {"cell_ang": [[4.056, -2.342, 0.0], [4.056, 2.342, 0.0], [0.0, 0.0, 27.4]], "atoms_ang": ["Ru -1.351 -0.780 6.310", "Ru -1.351 0.781 8.363", "Ru -1.351 -0.785 10.493", "Ru -1.351 0.781 12.641", "Ru -1.351 -0.781 14.771", "Ru -1.351 0.781 16.931", "Ru -1.351 -0.769 19.017", "Ru 1.354 -0.781 6.310", "Ru 1.353 0.781 8.355", "Ru 1.350 -0.779 10.493", "Ru 1.353 0.781 12.641", "Ru 1.353 -0.781 14.771", "Ru 1.353 0.781 16.894", "Ru 1.363 -0.787 19.017", "Ru 1.353 0.781 21.079", "Ru 4.057 -0.781 6.310", "Ru 4.057 0.781 8.355", "Ru 4.061 -0.779 10.493", "Ru 4.057 0.781 12.641", "Ru 4.057 -0.781 14.771", "Ru 4.057 0.781 16.894", "Ru 4.047 -0.787 19.017", "Ru 4.057 0.781 21.079", "Cu -1.351 0.781 21.187"]}}, "clean_slab_r2SCAN": {"work_function_eV": 5.0, "largest_move_from_the_crystal's_sites_ang": 0.06}, "rigid_opening_with_guests_r2SCAN": {"columns": ["opening_ang", "energy_J_per_m2", "traction_GPa"], "rows": ["0 | 0.0 | 0.17", "0.25 | 0.424 | 28.8", "0.45 | 1.079 | 35.3", "0.52 | 1.328 | 35.7", "0.65 | 1.785 | 34.8", "0.9 | 2.598 | 30.1", "1.4 | 3.793 | 18.2", "2.2 | 4.703 | 6.45", "apart | 5.135 | –"]}, "rigid_opening_clean_r2SCAN": {"columns": ["opening_ang", "energy_J_per_m2", "traction_GPa"], "rows": ["0 | 0.0 | 0.13", "0.25 | 0.515 | 33.9", "0.45 | 1.261 | 39.5", "0.5 | 1.456 | 39.6", "0.65 | 2.04 | 38.7", "0.9 | 2.95 | 34.0", "1.4 | 4.333 | 21.6", "2.2 | 5.42 | 7.56", "apart | 5.915 | –"]}, "run_times": ["r²SCAN relaxation of the crystal, in VASP (2 atoms): 491 s on 16 vCPUs (AMD EPYC).", "a search of cuts and their faces on the learned potential PET-MAD (8 atoms): 147 s on 16 vCPUs (AMD EPYC).", "r²SCAN relaxation of a slab, in VASP (8 atoms): 353 s on 16 vCPUs (AMD EPYC).", "r²SCAN trial of moments, in VASP (8 atoms): 485 s on 16 vCPUs (AMD EPYC).", "r²SCAN relaxation of a slab, from a shake, in VASP (8 atoms): 817 s on 16 vCPUs (AMD EPYC).", "a search of faces in a wider cell on the learned potential PET-MAD (24 atoms): 118 s on 16 vCPUs (AMD EPYC).", "r²SCAN relaxation of a slab, in VASP, 2 runs (24 atoms): 468 to 786 s each on 32 vCPUs (AMD EPYC).", "r²SCAN trial of moments, in VASP (24 atoms): 980 s on 32 vCPUs (AMD EPYC).", "r²SCAN relaxation of a slab, from a shake, in VASP (24 atoms): 3,585 s on 32 vCPUs (AMD EPYC).", "a search of a guest's sites on the learned potential PET-MAD (24 atoms): 58 s on 16 vCPUs (AMD EPYC).", "r²SCAN single point of the closed cell, in VASP, 3 runs (24 atoms): 161 to 676 s each on 32 vCPUs (AMD EPYC, Intel Xeon).", "r²SCAN single point of a slab, in VASP, 4 runs (24 atoms): 442 to 2,240 s each on 32 vCPUs (AMD EPYC, Intel Xeon).", "r²SCAN single point of a partly opened cut, in VASP, 14 runs (24 atoms): 341 to 736 s each on 32 vCPUs (AMD EPYC, Intel Xeon).", "PBEsol relaxation of the crystal, in VASP (2 atoms): 73 s on 16 vCPUs (AMD EPYC).", "PBEsol single point of the closed cell, in VASP, 2 runs (24 atoms): 272 to 382 s each on 32 vCPUs (AMD EPYC, Intel Xeon).", "PBEsol single point of a slab, in VASP, 4 runs (24 atoms): 199 to 395 s each on 32 vCPUs (AMD EPYC, Intel Xeon).", "PBEsol single point of a partly opened cut, in VASP, 2 runs (24 atoms): 224 to 396 s each on 32 vCPUs (AMD EPYC, Intel Xeon).", "RPBE relaxation of the crystal, in VASP (2 atoms): 80 s on 16 vCPUs (AMD EPYC).", "RPBE single point of the closed cell, in VASP, 2 runs (24 atoms): 382 to 396 s each on 32 vCPUs (AMD EPYC).", "RPBE single point of a slab, in VASP, 4 runs (24 atoms): 311 to 502 s each on 32 vCPUs (AMD EPYC, Intel Xeon).", "RPBE single point of a partly opened cut, in VASP, 2 runs (24 atoms): 236 to 523 s each on 32 vCPUs (AMD EPYC, Intel Xeon).", "r²SCAN+rVV10 single point of the closed cell, in VASP, 2 runs (24 atoms): 427 to 456 s each on 32 vCPUs (AMD EPYC, Intel Xeon).", "r²SCAN+rVV10 single point of a slab, in VASP, 4 runs (24 atoms): 426 to 990 s each on 32 vCPUs (AMD EPYC).", "r²SCAN+rVV10 single point of a partly opened cut, in VASP, 2 runs (24 atoms): 532 to 695 s each on 32 vCPUs (AMD EPYC, Intel Xeon).", "r²SCAN relaxation of the crystal with its guest, in VASP (24 atoms): 877 s on 32 vCPUs (AMD EPYC)."]}